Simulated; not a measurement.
{"series": "Pt clusters on bare rutile TiO₂(110)", "what_changes": "the number of atoms", "about": "These values are gathered from the members' own records, and the series may have further members that aren't given here. A pair of members is compared in the methods that have both. The methods disagree on it if two put it in opposite orders, each by more than any stated margin, and it's otherwise too close to tell if one is within that margin. Signs are counted likewise. A percentage is null where the mean size is within the margin. Agreement between methods doesn't show that they're right.", "quantities": [{"quantity": "heaped less flat, for the whole cluster (positive if flat is lower), in eV", "methods_and_checks": ["Slab DFT in our DFT code, on the lowest flat and heaped clusters that a search with learned potentials and DFT found. Each semilocal method relaxed those, and any hybrid's or VASP's values are single points. A positive binding is a gain. One that breaks or much stretches a bond of the slab counts as reacted, and is used only where no other was found, or where most clusters react. A cluster is heaped if an atom sits on top of others, or stands over 1.2 Å above one and clearly further from the slab, so an upright one counts. Any other is called flat, and can be tilted, puckered or even three-dimensional. Either may be a saddle. This method missed our own marks against measurements. In r²SCAN+rVV10, dimers' binding on metals had a median error of 47% (0.09 eV; always guessing the measured median gives 34%), too strong in 6 of 14, with the right sign in 10 of 11 changes over 0.1 eV. Lone atoms' binding, nearly all on metals, had a median error of 26% (0.53 eV; always guessing the measured median gives 15%), too strong in 21 of 26, with the right sign in 48 of 62 changes over 0.1 eV. Whether the flat cluster of six is the lower gave the observed wetting in 50 of 59 pairs, and wrongly said 'wets' in 9 and 'does not wet' in 0, while guessing that metals alone are wetted gets 50. No nitride, silica or passivated face was among these. The search can miss a form's lowest cluster, and the slab, its mesh or a sheet's cell can be too small. A search of twice the effort from another seed, on 25 random pairs whose surface mostly stays intact, ended over 0.1 eV lower for 8 of 129 structures and as much higher for 1 (by at most 1.2 eV, or 11% of that one's binding against free atoms). It found 6 forms that the first hadn't, and missed 3. With a denser mesh (and a metal one layer thicker) or a wider sheet, the binding per atom of 12 clusters of four against free atoms moved by at most 0.09 eV (2%). Heaped less flat moved by at most 0.11 eV (10% of its mean size), but for one case whose new search missed the lowest heap, by 2.0 eV."], "members": [{"member": "2 atoms", "note": "Its own record lists doubts.", "r²SCAN+rVV10": 1.4, "PBEsol": 1.03, "rev-vdW-DF2": 0.93, "HSE06+D3(BJ)": 1.28}, {"member": "3 atoms", "note": "Its own record lists doubts.", "r²SCAN+rVV10": -0.07, "PBEsol": -0.13, "rev-vdW-DF2": -0.13}, {"member": "4 atoms", "note": "Its own record lists doubts.", "r²SCAN+rVV10": -0.01, "PBEsol": 0.11, "rev-vdW-DF2": 0.08, "HSE06+D3(BJ)": -0.08}, {"member": "5 atoms", "note": "Its own record lists doubts.", "r²SCAN+rVV10": -0.67, "PBEsol": -0.71, "rev-vdW-DF2": -0.52}, {"member": "6 atoms", "note": "Its own record lists doubts.", "r²SCAN+rVV10": -0.04, "PBEsol": 0.03, "rev-vdW-DF2": -0.03, "HSE06+D3(BJ)": -0.62}], "agreement": {"margin": 0.05, "all methods": {"on_each_member's_sign": {"agree": 3, "disagree": 1, "too_close_to_tell": 1}, "on_each_pair's_order": {"agree": 8, "disagree": 0, "too_close_to_tell": 2}}, "PBEsol against r²SCAN+rVV10": {"on_each_member's_sign": {"agree": 3, "disagree": 0, "too_close_to_tell": 2}, "on_each_pair's_order": {"agree": 8, "disagree": 0, "too_close_to_tell": 2}, "mean_difference": -0.056, "mean_absolute_difference_as_percent_of_the_mean_size": 30.1, "mean_absolute_difference_in_changes_between_members_as_percent_of_their_mean_size": 26.4}, "rev-vdW-DF2 against r²SCAN+rVV10": {"on_each_member's_sign": {"agree": 3, "disagree": 0, "too_close_to_tell": 2}, "on_each_pair's_order": {"agree": 8, "disagree": 0, "too_close_to_tell": 2}, "mean_difference": -0.056, "mean_absolute_difference_as_percent_of_the_mean_size": 35.6, "mean_absolute_difference_in_changes_between_members_as_percent_of_their_mean_size": 33.1}, "HSE06+D3(BJ) against r²SCAN+rVV10": {"on_each_member's_sign": {"agree": 1, "disagree": 0, "too_close_to_tell": 2}, "on_each_pair's_order": {"agree": 2, "disagree": 0, "too_close_to_tell": 1}, "mean_difference": -0.257, "mean_absolute_difference_as_percent_of_the_mean_size": 53.1, "mean_absolute_difference_in_changes_between_members_as_percent_of_their_mean_size": 35.4}}}, {"quantity": "binding of the last atom, against a lone adatom, in eV", "methods_and_checks": ["Slab DFT in our DFT code, on the lowest flat and heaped clusters that a search with learned potentials and DFT found. Each semilocal method relaxed those, and any hybrid's or VASP's values are single points. A positive binding is a gain. One that breaks or much stretches a bond of the slab counts as reacted, and is used only where no other was found, or where most clusters react. A cluster is heaped if an atom sits on top of others, or stands over 1.2 Å above one and clearly further from the slab, so an upright one counts. Any other is called flat, and can be tilted, puckered or even three-dimensional. Either may be a saddle. This method missed our own marks against measurements. In r²SCAN+rVV10, dimers' binding on metals had a median error of 47% (0.09 eV; always guessing the measured median gives 34%), too strong in 6 of 14, with the right sign in 10 of 11 changes over 0.1 eV. Lone atoms' binding, nearly all on metals, had a median error of 26% (0.53 eV; always guessing the measured median gives 15%), too strong in 21 of 26, with the right sign in 48 of 62 changes over 0.1 eV. Whether the flat cluster of six is the lower gave the observed wetting in 50 of 59 pairs, and wrongly said 'wets' in 9 and 'does not wet' in 0, while guessing that metals alone are wetted gets 50. No nitride, silica or passivated face was among these. The search can miss a form's lowest cluster, and the slab, its mesh or a sheet's cell can be too small. A search of twice the effort from another seed, on 25 random pairs whose surface mostly stays intact, ended over 0.1 eV lower for 8 of 129 structures and as much higher for 1 (by at most 1.2 eV, or 11% of that one's binding against free atoms). It found 6 forms that the first hadn't, and missed 3. With a denser mesh (and a metal one layer thicker) or a wider sheet, the binding per atom of 12 clusters of four against free atoms moved by at most 0.09 eV (2%). Heaped less flat moved by at most 0.11 eV (10% of its mean size), but for one case whose new search missed the lowest heap, by 2.0 eV."], "members": [{"member": "2 atoms", "note": "Its own record lists doubts.", "r²SCAN+rVV10": 1.73, "PBEsol": 1.69, "rev-vdW-DF2": 1.31, "HSE06+D3(BJ)": 1.55}, {"member": "3 atoms", "note": "Its own record lists doubts.", "r²SCAN+rVV10": 2.26, "PBEsol": 2.65, "rev-vdW-DF2": 2.54}, {"member": "4 atoms", "note": "Its own record lists doubts.", "r²SCAN+rVV10": 2.26, "PBEsol": 2.3, "rev-vdW-DF2": 2.05}, {"member": "5 atoms", "note": "Its own record lists doubts.", "r²SCAN+rVV10": 2.31, "PBEsol": 2.42, "rev-vdW-DF2": 2.17}, {"member": "6 atoms", "note": "Its own record lists doubts.", "r²SCAN+rVV10": 2.13, "PBEsol": 2.32, "rev-vdW-DF2": 2.17}], "agreement": {"margin": 0.05, "all methods": {"on_each_member's_sign": {"agree": 5, "disagree": 0}, "on_each_pair's_order": {"agree": 5, "disagree": 1, "too_close_to_tell": 4}}, "PBEsol against r²SCAN+rVV10": {"on_each_member's_sign": {"agree": 5, "disagree": 0}, "on_each_pair's_order": {"agree": 6, "disagree": 0, "too_close_to_tell": 4}, "mean_difference": 0.138, "mean_absolute_difference_as_percent_of_the_mean_size": 7.2, "mean_absolute_difference_in_changes_between_members_as_percent_of_their_mean_size": 78.3}, "rev-vdW-DF2 against r²SCAN+rVV10": {"on_each_member's_sign": {"agree": 5, "disagree": 0}, "on_each_pair's_order": {"agree": 5, "disagree": 1, "too_close_to_tell": 4}, "mean_difference": -0.09, "mean_absolute_difference_as_percent_of_the_mean_size": 10.2, "mean_absolute_difference_in_changes_between_members_as_percent_of_their_mean_size": 127.9}}}, {"quantity": "energy per atom over the bulk metal, in eV", "methods_and_checks": ["Slab DFT in our DFT code, on the lowest flat and heaped clusters that a search with learned potentials and DFT found. Each semilocal method relaxed those, and any hybrid's or VASP's values are single points. A positive binding is a gain. One that breaks or much stretches a bond of the slab counts as reacted, and is used only where no other was found, or where most clusters react. A cluster is heaped if an atom sits on top of others, or stands over 1.2 Å above one and clearly further from the slab, so an upright one counts. Any other is called flat, and can be tilted, puckered or even three-dimensional. Either may be a saddle. This method missed our own marks against measurements. In r²SCAN+rVV10, dimers' binding on metals had a median error of 47% (0.09 eV; always guessing the measured median gives 34%), too strong in 6 of 14, with the right sign in 10 of 11 changes over 0.1 eV. Lone atoms' binding, nearly all on metals, had a median error of 26% (0.53 eV; always guessing the measured median gives 15%), too strong in 21 of 26, with the right sign in 48 of 62 changes over 0.1 eV. Whether the flat cluster of six is the lower gave the observed wetting in 50 of 59 pairs, and wrongly said 'wets' in 9 and 'does not wet' in 0, while guessing that metals alone are wetted gets 50. No nitride, silica or passivated face was among these. The search can miss a form's lowest cluster, and the slab, its mesh or a sheet's cell can be too small. A search of twice the effort from another seed, on 25 random pairs whose surface mostly stays intact, ended over 0.1 eV lower for 8 of 129 structures and as much higher for 1 (by at most 1.2 eV, or 11% of that one's binding against free atoms). It found 6 forms that the first hadn't, and missed 3. With a denser mesh (and a metal one layer thicker) or a wider sheet, the binding per atom of 12 clusters of four against free atoms moved by at most 0.09 eV (2%). Heaped less flat moved by at most 0.11 eV (10% of its mean size), but for one case whose new search missed the lowest heap, by 2.0 eV."], "members": [{"member": "2 atoms", "note": "Its own record lists doubts.", "r²SCAN+rVV10": 2.67, "PBEsol": 2.86, "rev-vdW-DF2": 2.72}, {"member": "3 atoms", "note": "Its own record lists doubts.", "r²SCAN+rVV10": 2.21, "PBEsol": 2.26, "rev-vdW-DF2": 2.09}, {"member": "4 atoms", "note": "Its own record lists doubts.", "r²SCAN+rVV10": 1.97, "PBEsol": 2.04, "rev-vdW-DF2": 1.9}, {"member": "5 atoms", "note": "Its own record lists doubts.", "r²SCAN+rVV10": 1.83, "PBEsol": 1.89, "rev-vdW-DF2": 1.76}, {"member": "6 atoms", "note": "Its own record lists doubts.", "r²SCAN+rVV10": 1.76, "PBEsol": 1.81, "rev-vdW-DF2": 1.67}], "agreement": {"margin": 0.04, "all methods": {"on_each_member's_sign": {"agree": 5, "disagree": 0}, "on_each_pair's_order": {"agree": 10, "disagree": 0}}, "PBEsol against r²SCAN+rVV10": {"on_each_member's_sign": {"agree": 5, "disagree": 0}, "on_each_pair's_order": {"agree": 10, "disagree": 0}, "mean_difference": 0.084, "mean_absolute_difference_as_percent_of_the_mean_size": 4.0, "mean_absolute_difference_in_changes_between_members_as_percent_of_their_mean_size": 13.6}, "rev-vdW-DF2 against r²SCAN+rVV10": {"on_each_member's_sign": {"agree": 5, "disagree": 0}, "on_each_pair's_order": {"agree": 10, "disagree": 0}, "mean_difference": -0.06, "mean_absolute_difference_as_percent_of_the_mean_size": 3.8, "mean_absolute_difference_in_changes_between_members_as_percent_of_their_mean_size": 16.4}}}]}